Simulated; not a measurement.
{"material": "amorphous Si₆₈Ta₃₂ oxide", "family": "silicate, aluminate and oxynitride glasses", "design": {"Al": 0, "Mg": 0, "Sr": 0, "La": 0, "Y": 0, "Sc": 0, "Ta": 32, "Ti": 0, "nitrogen": 0}, "nominal_atomic_percent": {"Si": 21.52, "Ta": 10.13, "O": 68.35}, "method": "One small cell of this glass, which a learned potential quenched from the melt. r²SCAN in the DFT code relaxed the atoms without spin, in a cell whose volume the potential had set, and HSE06 was run on the result. A gap lies between a cell's highest filled and lowest empty levels at Γ, so tail and defect states count. The formation energy is from the elements' crystals and O₂ and N₂ molecules, with no correction. The quench is many orders of magnitude faster than any real melt's, and the glass has no hydrogen or pores, so a deposited film may be denser or lighter. This composition may crystallise or unmix when it is really melted.", "check_against_measurements": "None of these values has been checked against measurements.", "atoms_in_the_cell": {"O": 54, "Si": 17, "Ta": 8}, "shows_crystalline_order": false, "formation_energy_ev_per_atom": -2.936, "r2scan_gap_ev": 4.337, "hse06_gap_ev": 5.484, "relaxation": {"converged": true, "steps": 7, "energy_change_ev": -0.21, "largest_force_left_ev_per_angstrom": 0.053}, "structure_from_the_learned_potential": {"cubic_cell_side_angstrom": 10.741, "positions_angstrom": {"O": [[8.127, 3.148, 6.637], [7.753, 0.484, 6.238], [9.228, 10.19, 9.861], [3.698, 6.091, 9.429], [7.757, 5.864, 6.571], [2.64, 2.336, 10.192], [7.307, 3.123, 0.976], [2.15, 10.128, 6.469], [10.632, 0.826, 6.46], [2.483, 10.281, 2.315], [10.739, 1.413, 10.663], [1.239, 7.736, 5.865], [5.792, 2.293, 5.887], [5.431, 5.776, 7.606], [0.884, 4.332, 10.044], [6.559, 8.189, 6.643], [4.516, 6.196, 3.864], [8.623, 9.601, 4.506], [5.552, 1.523, 0.042], [0.035, 6.47, 3.7], [0.813, 9.642, 0.416], [0.351, 4.183, 1.723], [3.273, 8.033, 7.6], [6.75, 1.771, 8.339], [6.061, 8.337, 3.943], [9.872, 4.842, 5.644], [3.308, 8.568, 10.269], [5.507, 10.692, 4.892], [9.405, 4.749, 8.264], [4.3, 0.963, 8.631], [0.524, 0.363, 3.836], [3.914, 3.649, 8.29], [1.757, 2.029, 2.12], [1.518, 7.135, 1.579], [1.058, 5.487, 7.313], [6.531, 10.208, 9.538], [5.734, 4.47, 9.964], [7.658, 5.736, 0.443], [2.083, 1.814, 7.611], [5.924, 1.514, 2.667], [5.644, 4.924, 1.845], [7.79, 8.419, 0.331], [3.62, 8.419, 4.991], [3.054, 4.88, 2.043], [1.363, 7.213, 9.263], [3.929, 8.207, 2.304], [7.649, 0.345, 1.025], [8.854, 1.864, 4.036], [1.912, 4.985, 4.432], [0.813, 10.544, 8.706], [9.661, 6.815, 9.97], [3.11, 1.241, 4.205], [4.573, 3.579, 3.838], [7.254, 7.114, 8.911]], "Si": [[0.029, 10.589, 10.111], [2.585, 8.587, 6.226], [2.94, 7.484, 9.088], [8.758, 4.604, 6.787], [6.665, 1.638, 1.227], [6.581, 4.551, 0.606], [7.113, 1.908, 6.762], [3.243, 2.218, 8.675], [1.933, 0.794, 3.16], [5.777, 0.9, 9.299], [8.093, 7.014, 10.296], [4.698, 4.971, 8.822], [1.24, 0.454, 7.29], [7.788, 9.964, 10.57], [4.516, 7.815, 3.757], [6.725, 6.748, 7.438], [4.443, 4.892, 2.906]], "Ta": [[1.29, 5.507, 2.589], [1.126, 2.772, 0.504], [2.397, 8.757, 1.184], [0.188, 5.69, 9.021], [0.687, 5.921, 5.47], [6.858, 9.468, 5.251], [9.62, 0.522, 4.834], [4.937, 1.756, 4.268]]}}, "structure_relaxed_by_dft": {"cubic_cell_side_angstrom": 10.741, "positions_angstrom": {"O": [[8.134, 3.136, 6.611], [7.792, 0.47, 6.187], [9.242, 10.229, 9.83], [3.656, 6.07, 9.446], [7.717, 5.846, 6.536], [2.629, 2.349, 10.191], [7.314, 3.194, 0.992], [2.148, 10.126, 6.48], [10.653, 0.852, 6.474], [2.542, 10.254, 2.289], [0.006, 1.432, 10.689], [1.293, 7.69, 5.883], [5.808, 2.272, 5.841], [5.411, 5.812, 7.612], [0.835, 4.298, 10.05], [6.586, 8.196, 6.63], [4.534, 6.151, 3.969], [8.577, 9.592, 4.423], [5.593, 1.593, 0.009], [0.028, 6.462, 3.74], [0.809, 9.648, 0.416], [0.321, 4.152, 1.762], [3.29, 8.059, 7.65], [6.737, 1.776, 8.285], [6.035, 8.29, 3.903], [9.872, 4.829, 5.634], [3.296, 8.527, 10.316], [5.556, 10.683, 4.821], [9.378, 4.801, 8.238], [4.299, 0.967, 8.652], [0.575, 0.279, 3.871], [3.945, 3.652, 8.307], [1.748, 1.969, 2.128], [1.378, 7.126, 1.513], [1.039, 5.45, 7.349], [6.549, 10.251, 9.534], [5.751, 4.52, 9.966], [7.624, 5.82, 0.487], [2.115, 1.833, 7.595], [5.959, 1.538, 2.637], [5.59, 4.968, 1.841], [7.791, 8.471, 0.312], [3.66, 8.426, 5.048], [3.011, 4.972, 2.111], [1.332, 7.215, 9.25], [3.784, 8.054, 2.375], [7.691, 0.42, 0.987], [8.997, 1.853, 4.066], [1.89, 4.946, 4.429], [0.857, 10.579, 8.726], [9.653, 6.818, 9.984], [3.141, 1.188, 4.2], [4.54, 3.54, 3.775], [7.274, 7.104, 8.895]], "Si": [[0.045, 10.6, 10.113], [2.593, 8.579, 6.265], [2.908, 7.47, 9.108], [8.743, 4.609, 6.76], [6.693, 1.7, 1.198], [6.571, 4.613, 0.626], [7.136, 1.883, 6.717], [3.256, 2.229, 8.675], [1.957, 0.727, 3.165], [5.79, 0.933, 9.284], [8.092, 7.052, 10.294], [4.701, 4.999, 8.831], [1.254, 0.478, 7.289], [7.809, 10.012, 10.556], [4.486, 7.763, 3.802], [6.724, 6.756, 7.422], [4.415, 4.911, 2.934]], "Ta": [[1.217, 5.532, 2.591], [1.138, 2.771, 0.535], [2.347, 8.701, 1.198], [0.164, 5.677, 9.037], [0.709, 5.879, 5.489], [6.862, 9.426, 5.178], [9.649, 0.467, 4.856], [4.956, 1.744, 4.229]]}}, "run_times": ["a learned potential's quench at 7 K/ps in LAMMPS, 4 melts to a run, 4 runs (398 atoms): 3,647 to 3,744 s each on 4 vCPUs (AMD EPYC).", "a learned potential's quench of 6 small cells in LAMMPS (79 atoms): 218 s on 4 vCPUs (AMD EPYC).", "r²SCAN relaxation, 6 runs (79 atoms): 24 to 43 s each on 16 vCPUs (AMD EPYC, Intel Xeon).", "r²SCAN single point, 6 runs (79 atoms): 5 to 11 s each on 16 vCPUs (AMD EPYC).", "HSE06 single point, 6 runs (79 atoms): 13 to 41 s each on 16 vCPUs (AMD EPYC, Intel Xeon)."]}